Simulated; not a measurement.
{"property": "nucleation of a metal on a surface: a small cluster", "metal": "Ru", "atoms": 2, "substrate": "Si(100)-(2×1), with one F on each dimer atom", "series": ["Ru clusters on Si(100)-(2×1), with one F on each dimer atom, by the number of atoms", "Clusters of 2 atoms on Si(100)-(2×1), with one F on each dimer atom, by the metal", "Clusters of 2 Ru atoms, by the substrate"], "slab": "The slab was cut from the bulk crystal, with 7 atomic layers and an H-capped back. The lowest 2 layers and their H are held. Its cell has 80 atoms.", "method": "Plane-wave PAW DFT, with a dipole correction, a 2×2 k-mesh shifted off Γ and 0.03 eV of Gaussian smearing, from which the energies are extrapolated to none. r²SCAN+rVV10 (cutoff 570 eV) chose the structures. PBEsol (510 eV) and rev-vdW-DF2 (510 eV) relaxed those again wherever they give a value, with no wider search. All are on r²SCAN+rVV10's lattice. HSE06+D3(BJ) (510 eV) gives single points on r²SCAN+rVV10's structures. In the DFT code each final energy had a search for lower electronic states with collinear spins, which doesn't try every magnetic order. There is no spin–orbit, zero-point or thermal term, and no vibrations were calculated. The free atom is in each method's lowest state, which needn't be the real atom's.", "search": "The learned potentials PET-MAD-S v1.6.0 and PET-OMat-S v1.0.0 (with D3) and a third one relaxed 486 random, grown and altered starts, some of them as deep as the lone adatom, and any that split or came within 4.3 Å of its periodic image was dropped. r²SCAN+rVV10 at 450 eV on a 1×1 k-mesh shifted off Γ began to relax 12 of their low structures, and went on with 6, of which 3 had the full settings. A potential also chose some of the relaxations' steps, but every structure here ends on DFT's own forces (at most 0.06 eV/Å, or 0.08 in the other relaxed methods). The lone adatom was relaxed from a structure that another search had found.", "definitions": "On the learned potentials most of this metal's clusters break bonds of this surface, so flat and heaped ones aren't compared. The energies are of the lowest structure that was met by relaxing clusters onto the surface, and include any reaction, so the binding against free atoms is only a lower bound. A positive binding is a gain.", "known_errors": "This method missed our own marks against measurements. In r²SCAN+rVV10, dimers' binding on metals had a median error of 47% (0.09 eV; always guessing the measured median gives 34%), too strong in 6 of 14, with the right sign in 10 of 11 changes over 0.1 eV. Lone atoms' binding, nearly all on metals, had a median error of 26% (0.53 eV; always guessing the measured median gives 15%), too strong in 21 of 26, with the right sign in 48 of 62 changes over 0.1 eV. Whether the flat cluster of six is the lower gave the observed wetting in 50 of 59 pairs, and wrongly said 'wets' in 9 and 'does not wet' in 0, while guessing that metals alone are wetted gets 50. No nitride, silica or passivated face was among these. A search of twice the effort from another seed, on 5 random pairs of this sort, ended over 0.1 eV lower for 3 of 10 structures and as much higher for 1 (by at most 0.6 eV, or 4% of that one's binding against free atoms).", "doubts": ["Some of these results are doubtful; see the notes after them."], "energies_eV": {"binding per atom, against lone adatoms": {"r²SCAN+rVV10": 0.45, "PBEsol": 0.42, "rev-vdW-DF2": 0.53, "HSE06+D3(BJ)": 0.48}, "energy per atom over the bulk metal": {"r²SCAN+rVV10": 1.11, "PBEsol": 0.92, "rev-vdW-DF2": 1.21}, "binding per atom, against free atoms": {"r²SCAN+rVV10": 5.56, "PBEsol": 6.85, "rev-vdW-DF2": 5.95, "HSE06+D3(BJ)": 5.01}}, "agreement_on_the_sign": {"binding per atom, against lone adatoms": "all 4 methods agree"}, "structures_in_r²SCAN+rVV10": {"surface_cell_ang": [[10.87, 0.0], [0.0, 10.87]], "lowest": {"shape": "a line", "distances_between_neighbours_ang": [2.75], "each_atom's_nearest_in_the_slab_ang": ["Si 2.32, Si 2.34, Si 2.36, Si 2.40, Si 2.54, Si 2.58", "Si 2.25, Si 2.29, Si 2.36, Si 2.37, Si 2.47, Si 2.56"], "heights_over_the_clean_slab's_highest_atom_but_H_ang": [-2.91, -1.7], "slab_bonds_parted": {"Si–Si": 2}, "largest_move_of_a_slab_atom_but_H_ang": 0.91, "atoms'_Hirshfeld_moments_muB": [0.0, 0.0], "moment_of_the_cell_muB": 0.0, "highest_filled_and_lowest_empty_level_on_the_mesh_from_the_vacuum_eV": [-6.27, -5.52], "binding_within_the_cluster_lifted_off_and_frozen_eV": 1.77, "binding_of_that_frozen_cluster_to_the_slab_eV": 9.35, "distance_to_its_periodic_image_ang": 9.1, "atoms_from_its_middle_ang": ["Ru -0.75 -0.98 -0.61", "Ru 0.75 0.98 0.61"], "nearest_slab_atoms_ang": ["Si 2.96 1.21 0.99", "Si 0.39 0.85 -1.65", "Si -1.74 0.47 0.91", "Si -2.29 -2.10 -1.97", "Si 0.95 3.28 1.07", "Si 0.37 -2.21 1.06", "Si 1.81 -1.00 -0.19", "Si -1.08 2.58 0.20", "Si -0.87 -3.50 -0.37", "Si -0.84 -0.69 -3.17", "Si -3.42 -0.73 -0.38"]}}, "states_in_HSE06+D3(BJ)": {"lowest": {"moment_of_the_cell_muB": 0.0, "highest_filled_and_lowest_empty_level_on_the_mesh_from_the_vacuum_eV": [-6.58, -5.43]}, "clean slab": {"band_edges_from_the_vacuum_on_a_2x2_mesh_through_Gamma_eV": [-7.05, -5.41]}}, "lone_adatom": {"binding_against_the_free_atom_eV": {"r²SCAN+rVV10": 5.11, "PBEsol": 6.44, "rev-vdW-DF2": 5.42, "HSE06+D3(BJ)": 4.53}, "in_r²SCAN+rVV10": {"each_atom's_nearest_in_the_slab_ang": ["Si 2.29, Si 2.29, Si 2.36, Si 2.36, Si 2.63"], "heights_over_the_clean_slab's_highest_atom_but_H_ang": [-2.89], "slab_bonds_parted": {"Si–Si": 1}, "largest_move_of_a_slab_atom_but_H_ang": 0.5, "bader_charge_e": -1.05, "atoms'_Hirshfeld_moments_muB": [0.7], "moment_of_the_cell_muB": 2.0, "highest_filled_and_lowest_empty_level_on_the_mesh_from_the_vacuum_eV": [-5.92, -5.63]}}, "free_atom's_unpaired_electrons": {"r²SCAN+rVV10": 4.0, "PBEsol": 4.0, "rev-vdW-DF2": 4.0, "HSE06+D3(BJ)": 4.0}, "bulk_metal_cohesive_energy_eV": {"r²SCAN+rVV10": 6.67, "PBEsol": 7.77, "rev-vdW-DF2": 7.16}, "clean_slab_in_r²SCAN+rVV10": {"band_edges_from_the_vacuum_on_a_2x2_mesh_through_Gamma_eV": [-6.68, -5.48]}, "notes_on_the_results": {"doubts": ["The lone adatom lies 2.9 Å below the slab's highest atom but H, and so in the surface or a hollow of it.", "An atom of the lowest cluster lies 2.9 Å below the slab's highest atom but H, and so in the surface or a hollow of it.", "The cluster that the energies use lies wholly beneath the slab's top layer, so they say nothing of how the metal binds to this surface or wets it.", "On the learned potentials, bonds of the slab parted under 97% of the clusters of four that were let down on it. Such structures are many, so a lower one may well have been missed, for the lone adatom too."]}, "run_times": ["relaxations with a learned potential, and not DFT, 3 runs (81 to 82 atoms): 6 to 12 s each on one shared H100.", "search for a cluster's structures on the learned potential PET-MAD-S v1.6.0, 2 runs (81 to 82 atoms): 693 to 1,044 s each on 8 vCPUs (AMD EPYC).", "search for a cluster's structures on the learned potential PET-OMat-S v1.0.0, 2 runs (81 to 82 atoms): 303 to 693 s each on 8 vCPUs (AMD EPYC).", "r²SCAN+rVV10 points of a first look at a cluster, in the DFT code, 12 runs (81 to 82 atoms): 120 to 321 s each on 8 vCPUs (AMD EPYC 9755, Intel Xeon).", "r²SCAN+rVV10 points of a first look at a cluster (first steps chosen on PET-MAD-S v1.6.0, corrected to them), in the DFT code, 2 runs (81 to 82 atoms): 282 to 344 s each on 8 vCPUs (AMD EPYC 9755).", "r²SCAN+rVV10 points of a first look at a cluster (first steps chosen on PET-OMat-S v1.0.0, corrected to them), in the DFT code, 2 runs (81 to 82 atoms): 199 to 344 s each on 8 vCPUs (AMD EPYC 9755).", "r²SCAN+rVV10 points that relax a cluster (first steps chosen on PET-MAD-S v1.6.0, corrected to them), in the DFT code, 2 runs (81 to 82 atoms): 48 to 150 s each on 8 vCPUs (AMD EPYC 9755).", "r²SCAN+rVV10 points that relax a cluster, in the DFT code, 3 runs (82 atoms): 49 to 63 s each on 8 vCPUs (AMD EPYC 9755).", "r²SCAN+rVV10 points that relax a cluster, with the search for lower states (first steps chosen on PET-MAD-S v1.6.0, corrected to them), in the DFT code (82 atoms): 624 s on 16 vCPUs (AMD EPYC 9755).", "r²SCAN+rVV10 points that relax a cluster, with the search for lower states, in the DFT code, 2 runs (81 to 82 atoms): 220 to 1,126 s each on 16 vCPUs (Intel Xeon, Intel Xeon 6975P-C).", "search for a cluster's structures at the lone adatom's depth, on the learned potential PET-MAD-S v1.6.0 (82 atoms): 86 s on 16 vCPUs (Intel Xeon).", "search for a cluster's structures at the lone adatom's depth, on the learned potential PET-OMat-S v1.0.0 (82 atoms): 62 s on 16 vCPUs (Intel Xeon).", "r²SCAN+rVV10 points of a first look at a cluster (first steps chosen on PET-MAD-S v1.6.0, corrected to them), in the DFT code, 2 runs (82 atoms): 29 to 43 s each on one H100.", "r²SCAN+rVV10 points of a first look at a cluster (first steps chosen on PET-OMat-S v1.0.0, corrected to them), in the DFT code, 2 runs (82 atoms): 23 to 25 s each on one H100.", "r²SCAN+rVV10 points that relax a cluster (first steps chosen on PET-OMat-S v1.0.0, corrected to them), in the DFT code (82 atoms): 23 s on one H100.", "r²SCAN+rVV10 points that relax a cluster (first steps chosen on PET-MAD-S v1.6.0, corrected to them), in the DFT code (82 atoms): 25 s on one H100.", "r²SCAN+rVV10 points that relax a cluster, with the search for lower states (first steps chosen on PET-OMat-S v1.0.0, corrected to them), in the DFT code (82 atoms): 34 s on one H100.", "PBEsol points that relax a cluster, with the search for lower states (first steps chosen on PET-OMat-S v1.0.0, corrected to them), in the DFT code (82 atoms): 35 s on one H100.", "rev-vdW-DF2 points that relax a cluster, with the search for lower states (first steps chosen on PET-OMat-S v1.0.0, corrected to them), in the DFT code (82 atoms): 30 s on one H100.", "HSE06+D3(BJ) single point of a cluster on its slab, with the search for lower states, in the DFT code, 2 runs (81 to 82 atoms): 40 to 41 s each on one H100.", "r²SCAN+rVV10 single points of a cluster lifted off its slab, with the search for lower states, in the DFT code (2 atoms): 14 s on one H100.", "r²SCAN+rVV10 relaxation of a clean slab (80 atoms): 131 s on 16 vCPUs (Intel Xeon).", "test of whether clusters break a slab's bonds, on the learned potential PET-MAD-S v1.6.0 (84 atoms): 282 s on 4 vCPUs (Intel Xeon).", "test of whether clusters break a slab's bonds, on the learned potential PET-OMat-S v1.0.0 (84 atoms): 191 s on 4 vCPUs (Intel Xeon).", "drawing of a cluster's random starts, 5 runs (81 to 83 atoms): 2 to 4 s each on 4 vCPUs (AMD EPYC, Intel Xeon).", "r²SCAN+rVV10 points that relax a cluster (first steps chosen on PET-OMat-S v1.0.0, corrected to them), in the DFT code (81 atoms): 87 s on 8 vCPUs (AMD EPYC 9755).", "r²SCAN+rVV10 points that relax a cluster, with the search for lower states (first steps chosen on PET-OMat-S v1.0.0, corrected to them), in the DFT code (81 atoms): 491 s on 16 vCPUs (Intel Xeon).", "PBEsol relaxation of a clean slab, 2 runs (80 atoms): 22 to 46 s each on 16 vCPUs (AMD EPYC, Intel Xeon 6975P-C).", "PBEsol points that relax a cluster, with the search for lower states, in the DFT code (81 atoms): 71 s on 16 vCPUs (AMD EPYC).", "rev-vdW-DF2 relaxation of a clean slab, 2 runs (80 atoms): 29 to 92 s each on 16 vCPUs (Intel Xeon).", "rev-vdW-DF2 points that relax a cluster, with the search for lower states, in the DFT code (81 atoms): 102 s on 16 vCPUs (AMD EPYC).", "HSE06+D3(BJ) single point of a cluster on its slab, with the search for lower states, in the DFT code (81 atoms): 415 s on 32 vCPUs (AMD EPYC).", "r²SCAN+rVV10 points that relax a cluster, with the search for lower states, in the DFT code (81 atoms): 20 s on one H100.", "PBEsol points that relax a cluster, with the search for lower states, in the DFT code (81 atoms): 32 s on one H100.", "rev-vdW-DF2 points that relax a cluster, with the search for lower states, in the DFT code (81 atoms): 32 s on one H100.", "r²SCAN+rVV10 single point of a clean slab, with the search for lower states, in the DFT code (80 atoms): 118 s on 16 vCPUs (Intel Xeon).", "r²SCAN+rVV10 states of a free atom in the DFT code (1 atoms): 60 s on 8 vCPUs (AMD EPYC).", "r²SCAN+rVV10 relaxation of a bulk metal in the DFT code (2 atoms): 21 s on 8 vCPUs (AMD EPYC).", "r²SCAN+rVV10 single point of a clean slab, for its band edges, in the DFT code (80 atoms): 17 s on 32 vCPUs (Intel Xeon).", "PBEsol single point of a clean slab, with the search for lower states, in the DFT code (80 atoms): 43 s on 16 vCPUs (Intel Xeon).", "PBEsol states of a free atom in the DFT code (1 atoms): 14 s on 8 vCPUs (AMD EPYC).", "PBEsol relaxation of a bulk metal in the DFT code (2 atoms): 10 s on 8 vCPUs (AMD EPYC).", "rev-vdW-DF2 single point of a clean slab, with the search for lower states, in the DFT code (80 atoms): 142 s on 16 vCPUs (Intel Xeon).", "rev-vdW-DF2 states of a free atom in the DFT code (1 atoms): 30 s on 8 vCPUs (AMD EPYC).", "rev-vdW-DF2 relaxation of a bulk metal in the DFT code (2 atoms): 11 s on 8 vCPUs (AMD EPYC).", "HSE06+D3(BJ) single point of a clean slab, with the search for lower states, in the DFT code (80 atoms): 447 s on 32 vCPUs (Intel Xeon).", "HSE06+D3(BJ) states of a free atom in the DFT code (1 atoms): 48 s on 8 vCPUs (AMD EPYC).", "HSE06+D3(BJ) single point of a clean slab, for its band edges, in the DFT code (80 atoms): 26 s on 32 vCPUs (AMD EPYC 9755)."]}